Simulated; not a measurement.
{"formula": "Ba3In2MoO9", "space_group": "Immm", "property": "orbital make-up of the electronic states", "method": {"name": "r²SCAN, with Löwdin's projections of the states", "program": "our DFT code", "known_error": "In our tests on 61 crystals, our DFT code and VASP agreed within 0.05 eV on a centre and 1 point on a share nine times in ten, but another choice of orbitals often changes a share by 10 to 60% of itself, and typically moves a centre by 0.1 eV, or by 0.3 for an early metal's d and 0.7 for a metal's p."}, "notes": ["Our DFT code projects the states on free atoms' orbitals, made orthogonal by Löwdin's method, and our own script averages over energy, so counts and shares are approximate.", "A shell's centre is the mean energy of the middle 80% of its filled states, over all its element's atoms, and its marks are the means around their 10% and 90% points. Its count includes its share of the bonds, so a formally empty shell has one too.", "What a shell has below the lowest energy that is counted, as in the 2s bands of N, O and F, is left out, so its count can be short.", "Energies are from the valence-band top, and states are counted down to −12 eV, or −17 for Ba 5p and In 5s. A shell may have gaps between its marks, so its centre is a mean and needn't be a level. Weight in a distant band can pull a mark far out, and the centre too.", "The shares of the highest filled and the lowest empty state are means over any states that are degenerate with them. Those within 0.3 eV can differ, since a flatter band nearby can outweigh that state.", "The rest of the states lies in shells that aren't named, such as most elements' outer s, or in no orbital, as between the atoms. Most metals' empty p shells aren't projected on, so their neighbours' counts and shares take in part of that weight.", "The empty d shell of Ba is projected on for the shares, and not for the counts.", "The d shell of Ba is wide enough to take in part of the neighbours' states, so its weight in the filled states can be too high.", "These states are calculated without spin–orbit coupling, which would split Ba 5p and In 5p.", "The remaining notes are on the crystal's structure and ground state.", "The gap in r²SCAN is typically 20 to 30% too narrow, by our tests."], "caution": "The crystal's structure or ground state is in some doubt; see the notes after the results.", "structure": {"cell": {"a": 5.889, "b": 8.325, "c": 17.669}, "sites": [["Ba", "4g", 0, 0.2345, 0], ["Ba", "8l", 0, 0.2583, 0.3375], ["In", "2b", 0, 0.5, 0.5], ["In", "2c", 0.5, 0.5, 0], ["In", "4i", 0, 0, 0.1702], ["Mo", "4j", 0.5, 0, 0.3335], ["O", "4h", 0, 0.2424, 0.5], ["O", "8l", 0, 0.2696, 0.1715], ["O", "8m", 0.2495, 0, 0.0872], ["O", "8m", 0.2631, 0, 0.2564], ["O", "8m", 0.2718, 0, 0.4096]], "relaxed_in": "r²SCAN", "starting_structure": "a guess, made by putting other elements into another crystal's structure, and relaxing or resizing it with learned potentials"}, "values": {"filled_shells": {"Ba 5p": {"electrons_per_atom": 5.9, "centre_eV": -10.98, "lower_mark_eV": -11.2, "upper_mark_eV": -10.2}, "In 5s": {"electrons_per_atom": 0.5, "centre_eV": -5.51, "lower_mark_eV": -6.8, "upper_mark_eV": -2.9}, "In 5p": {"electrons_per_atom": 0.8, "centre_eV": -3.64, "lower_mark_eV": -7.8, "upper_mark_eV": -1.5}, "Mo 4d": {"electrons_per_atom": 3.4, "centre_eV": -4.73, "lower_mark_eV": -6.0, "upper_mark_eV": -3.9}, "O 2p": {"electrons_per_atom": 5.1, "centre_eV": -2.24, "lower_mark_eV": -5.0, "upper_mark_eV": -0.8}}, "shares_within_0.3_eV_of_the_valence_band_top_percent": {"O 2p": 92, "Ba 5d": 1, "In 5p": 1, "the rest": 5}, "shares_within_0.3_eV_of_the_conduction_band_bottom_percent": {"Mo 4d": 59, "O 2p": 29, "Ba 5d": 6, "In 5p": 1, "the rest": 5}, "shares_of_the_highest_filled_state_percent": {"O 2p": 94, "the rest": 5}, "shares_of_the_lowest_empty_state_percent": {"Mo 4d": 61, "O 2p": 25, "Ba 5d": 7, "In 5p": 1, "the rest": 5}}, "ground_state": {"method": "r²SCAN", "program": "our DFT code", "energy_above_hull_meV_per_atom": 0, "magnetic_order": "none"}, "notes_on_the_results": {"notes": ["The highest energy at which Ba 5p holds most of the states is −10.71 eV, and the next band begins 3.95 eV above that.", "The remaining notes are on the crystal's structure and ground state.", "Learned potentials relaxed some other structures of this formula and put them higher, and DFT didn't calculate them, so one may still be lower."]}, "run_times": {"this_property": ["Our DFT code, r²SCAN single point with density of states, 2 runs (30 atoms, 5×5×5 k-mesh, 10×10×10 k-mesh for the density of states): 95 s to 1.7 min each on 16 vCPUs (AMD EPYC).", "Of these, the runs added for the analysis of the shells (methods run: r²SCAN) used 27 vCPU-minutes.", "Of these, the runs added for the analysis of the band edges (methods run: r²SCAN) used 25 vCPU-minutes.", "A calculation may also rest on runs that weren't added for it."]}}